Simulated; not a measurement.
{"formula": "Ba7Ti(BO3)6", "space_group": "R-3", "property": "elastic stiffness", "method": {"name": "r²SCAN, from the stresses under strains of about 1% with the atoms relaxed, at 0 K", "program": "dft", "known_error": "In our tests of r²SCAN on semiconductors and insulators without moments, the bulk modulus was typically 6% from the measured one (167 crystals), and the shear modulus 4%, mostly too high (57)."}, "notes": ["The constants are the independent ones, in Voigt's notation, with x along a and y in the plane of a and b.", "The first three moduli are a polycrystal's, as Hill's means of Reuss's and Voigt's bounds, and they give the sound speeds and the Debye temperature. The hydrostatic bulk modulus is a single crystal's, in the limit of zero pressure. The minimum conductivity is Cahill's estimate of what vibrations alone would carry in the same solid fully disordered, at high temperature, and isn't the crystal's.", "An elastically stable crystal can still have unstable vibrations.", "The remaining notes are on the crystal's structure and ground state.", "In a wide-gap oxide of Ti, V, Nb, Ta, Mo or W, the gap in r²SCAN is typically 0 to 15% below the measured edge of absorption, by our tests."], "structure": {"cell": {"a": 13.055, "c": 9.579}, "sites": [["Ba", "3a", 0, 0, 0], ["Ba", "18f", 0.0403, 0.4707, 0.3031], ["Ti", "3b", 0, 0, 0.5], ["B", "18f", 0.0595, 0.1908, 0.2521], ["O", "18f", 0.0079, 0.2544, 0.2098], ["O", "18f", 0.0362, 0.1411, 0.388], ["O", "18f", 0.0386, 0.8633, 0.1707]], "relaxed_in": "r²SCAN", "starting_structure": "a guess, made by putting other elements into another crystal's structure, and relaxing or resizing it with learned potentials"}, "values": {"bulk_modulus_GPa": 68.1, "shear_modulus_GPa": 30.4, "young_modulus_GPa": 79.4, "poisson_ratio": 0.31, "elastically_stable": true, "elastic_constants_GPa": {"C11": 99.3, "C12": 36.8, "C13": 55.2, "C33": 136, "C44": 29.6, "C14": 0.2, "C15": 0.3}, "density_g_per_cm3": 4.8, "hydrostatic_bulk_modulus_GPa": 66.3, "bulk_modulus_bounds_GPa": [66.3, 69.9], "shear_modulus_bounds_GPa": [30.2, 30.6], "universal_anisotropy_index": 0.11, "bulk_over_shear_modulus": 2.24, "young_moduli_along_x_y_z_GPa": [74.2, 74.2, 91.5], "linear_compressibilities_along_x_y_z_per_TPa": [6.51, 6.51, 2.06], "longitudinal_sound_speed_km_per_s": 4.76, "transverse_sound_speed_km_per_s": 2.52, "mean_sound_speed_km_per_s": 2.81, "debye_temperature_K": 342, "minimum_lattice_thermal_conductivity_W_per_m_K": 0.91}, "ground_state": {"method": "r²SCAN", "program": "dft", "energy_above_hull_meV_per_atom": 0, "magnetic_order": "none"}, "run_times": {"this_property": ["r²SCAN relaxation in a fixed cell for the elastic constants, 5 runs (32 atoms, 54 k-points): from 14 s (3 steps) to 38 s (5 steps) on 16 vCPUs (AMD EPYC), summing to 2.5 min."]}}